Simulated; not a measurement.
{"material": "Cmcm ZrGe₂(010) on P6₃mc GaN(11-20)", "family": "metals on semiconductors and insulators", "design": {"substrate": "GaN", "film": "ZrGe2", "fit": 1}, "method": "One abrupt interface between two stoichiometric slabs in vacuum, at 0 K, with the film strained to the substrate. Indices are on the axes of each space group's standard setting. Each crystal was relaxed beforehand in r²SCAN+rVV10 in VASP. The learned potential PET-MAD ranked its faces and endings, and with D3 chose the arrangement, and but for magnetic metals and some other magnets set the film's thinning and inner displacements and each slab's far face, which DFT holds as they are. r²SCAN+rVV10 in our DFT code (PAW, 480 eV, dipole correction) relaxed up to 6 Å on each side of the interface, and the same atoms of each slab alone, for up to three pairs of endings. The values are those of the pair with the highest work of separation less the cost of its two cuts, which is the potential's less what the bare slabs gain in DFT. Band edges are those of the unstrained bulk crystals in HSE06, plus any spin–orbit shift from r²SCAN in VASP, lined up by the atoms' potentials in each slab's middle, and followed to the interface along any field there.", "check_against_measurements": {"summary": "The barriers were compared with published measurements on 249 pairs, whatever face was measured and with a pair's two barriers related by its measured gap, and were 0.45 eV off for electrons and 0.53 for holes (root mean square), with the largest misses on wide gaps. Their differences between two substrates under one metal beat predicting none, though for electrons only narrowly without the gaps of over 5 eV, but those between two metals on one substrate didn't: they were 0.44 eV off against 0.38, though 70% of those measured at 0.2 eV or more had the right sign. The works were compared with those of 62 pairs, mostly from liquid drops on ceramics or glass and then raised by 28% (the median by which the solid metals' calculated surface energies exceed their liquids' measured surface tensions), and were 0.76 J/m² too high on average, most of all on nitrides, SiC and diamond, and their differences were worse than predicting none (1.04 against 0.54 J/m²). The dipole is unchecked. Where two metals' barriers were calculated to differ by 0.65 eV or more, the measured difference was typically a third of that, so a ranking of metals is the calculation's, and may not hold in real contacts. The 25 electron barriers that were calculated at 0.6 eV or less, with 1.5 eV or more for holes, were 0.5 eV too low on average. About a fifth of the library was added after this comparison: most of its magnets, ordered alloys and semimetals, every crystal of over 24 atoms, and those with Pr, Nd or a noble gas. Eleven electron barriers with those metals, seven of them Cr's, were then 0.77 eV off, or 0.43 without Cr on BN, which was 2.2 eV too low. Three more were stopped unfinished.", "properties": {"electron barrier": {"bar": "missed, with an error in a change of substrate of 0.63 eV, against a bar of 0.40 and 1.31 for predicting no change", "least_change_taken_as_resolved": "0.65 eV"}, "hole barrier": {"bar": "missed, with an error in a change of substrate of 0.80 eV, against a bar of 0.40 and 1.71 for predicting no change", "least_change_taken_as_resolved": "0.8 eV"}}, "failed": {"a barrier's change between two metals on one substrate": "an error of 0.44 eV, against a bar of 0.40 and 0.38 for predicting no change", "work of separation": "an error in a change of 1.04 J/m², against a bar of 0.45 and 0.54 for predicting no change"}}, "known_limit": "Against measurements of liquid metals on crystals with a gap, this method's works of separation did worse than predicting no change. They are those of ideal, clean faces, and can be many times the measured ones, above all on diamond, SiC and nitrides.", "warnings": ["Nothing tests how far the two crystals would react in time, or whether this interface could be grown. Other faces, endings or oxygen contents can give very different values."], "substrate": {"formula": "GaN", "space_group": "P6_3mc", "lattice_lengths_A": [3.182, 3.182, 5.183], "face": "(11-20)", "cells_in_the_ending": 1, "outer_planes_before_relaxing": "Ga₂N₂, Ga₂N₂ at 1.6 Å", "on_the_relaxed_bare_face": "each element's outermost atom lies at a depth of 0.0 Å for N and 0.2 Å for Ga", "hse06_gap_eV": 3.2, "r2scan_rvv10_gap_without_spin_orbit_coupling_eV": 2.32, "spin_orbit_coupling_included": true, "bare_ionisation_energy_eV": 6.62, "bare_electron_affinity_eV": 3.42}, "film": {"formula": "ZrGe2", "space_group": "Cmcm", "lattice_lengths_A": [3.81, 15.131, 3.762], "face": "(010)", "cells_in_the_ending": 1, "outer_planes_before_relaxing": "Zr, Ge at 0.7 Å, Ge at 2.5 Å", "on_the_relaxed_bare_face": "each element's outermost atom lies at a depth of 0.0 Å for Ge and 0.1 Å for Zr", "note": "The lattice lengths are the unstrained crystal's, and the bare levels the strained film's.", "bare_work_function_eV": 3.74}, "fit": "2 cells of ZrGe₂(010) on 1 of GaN(11-20), with [10-1] along [0001], in 28.6 Å² and 72 atoms; the film is strained by +3.0% and −3.3% in the plane and +0.4% along its normal", "values": {"electron_barrier_eV": 0.51, "hole_barrier_eV": 2.69, "work_of_separation_J_per_m2": 2.75, "shortest_distance_across_A": 2.17, "interface_dipole_eV": -0.19}, "standard_errors": {}, "definitions": {"electron_barrier_eV": "The substrate's conduction edge less the Fermi level.", "hole_barrier_eV": "The Fermi level less the substrate's valence edge.", "work_of_separation_J_per_m2": "The energy to part the interface into two relaxed slabs, with the film still strained.", "shortest_distance_across_A": "The shortest distance between an atom of the substrate and one of the film.", "interface_dipole_eV": "How far joining raises the film's levels against the substrate's, from where a common vacuum level puts them."}, "search": ["the learned potential PET-MAD, with D3's dispersion, relaxed 30 placings of 3 pairs of endings, and has a work of separation of 2.70 J/m² for this one", "GaN ends, before relaxing and in one cell of its face, in Ga₂N₂, Ga₂N₂ at 1.6 Å", "ZrGe₂ ends, before relaxing and in one cell of its face, in Zr, Ge at 0.7 Å, Ge at 2.5 Å"], "other_endings": ["in the same DFT with ZrGe₂ ending in Ge₂, Zr at 2.2 Å, Ge at 2.9 Å, which ranks 0.54 J/m² behind: electron barrier 0.34 eV, hole barrier 2.86 eV, dipole +1.49 eV and work of separation 2.23 J/m², with a bare work function of 5.25 eV for ZrGe₂ and Ge–N nearest across (its joined cell's furthest atom, of Ge, moved 0.24 Å; less sure, for charge in r²SCAN's own bands)", "in the same DFT with ZrGe₂ ending in Ge, Zr at 0.7 Å, Ge₂ at 2.9 Å, which ranks 0.81 J/m² behind: electron barrier 1.42 eV, hole barrier 1.78 eV, dipole −0.56 eV and work of separation 1.84 J/m², with a bare work function of 4.28 eV for ZrGe₂ and Ge–N nearest across (its joined cell's furthest atom, of Ge, moved 0.79 Å)"], "bonding": "shortest distance across 2.17 Å (Zr–N, the film's atom first); contacts within 1.17 times their covalent radii and 0.7 Å of both atoms' shortest: Zr–N 7.0 per nm² at 2.17–2.19 Å, Ge–Ga 7.0 per nm² at 2.65–2.67 Å", "structure": {"cell_A": [[5.183, 0.0, 0.0], [0.0, 5.512, 0.0], [0.0, 0.0, 46.08]], "symbols": "Ga Ga N N Ga Ga N N Ga Ga N N Ga Ga N N Ga Ga N N Ga Ga N N Ga Ga N N Ga Ga N N Ga Ga N N Ga Ga N N Ga Ga N N Ga Ga N N Ge Ge Zr Ge Ge Zr Ge Ge Zr Ge Ge Zr Ge Ge Zr Ge Ge Zr Ge Ge Zr Ge Ge Zr", "substrate_atoms": 48, "positions_from_the_learned_potential_A": [[5.06, 0.73, 7.08], [2.46, 4.78, 7.08], [3.25, 0.93, 6.85], [0.66, 4.57, 6.85], [5.18, 3.65, 8.4], [2.59, 1.86, 8.4], [3.23, 3.68, 8.44], [0.64, 1.84, 8.44], [5.18, 0.91, 10.06], [2.59, 4.6, 10.06], [3.22, 0.93, 10.03], [0.63, 4.58, 10.03], [5.18, 3.67, 11.63], [2.59, 1.84, 11.63], [3.23, 3.67, 11.63], [0.64, 1.84, 11.63], [5.18, 0.92, 13.22], [2.59, 4.59, 13.22], [3.23, 0.92, 13.22], [0.64, 4.59, 13.22], [5.18, 3.67, 14.81], [2.59, 1.84, 14.81], [3.23, 3.67, 14.81], [0.64, 1.84, 14.81], [5.18, 0.92, 16.4], [2.59, 4.59, 16.4], [3.23, 0.92, 16.4], [0.64, 4.59, 16.4], [5.18, 3.67, 17.99], [2.59, 1.84, 17.99], [3.23, 3.67, 17.99], [0.64, 1.84, 17.99], [5.18, 0.92, 19.56], [2.59, 4.6, 19.56], [3.23, 0.92, 19.59], [0.64, 4.6, 19.59], [5.17, 3.67, 21.14], [2.58, 1.85, 21.14], [3.22, 3.68, 21.17], [0.63, 1.83, 21.17], [5.18, 0.91, 22.74], [2.58, 4.61, 22.74], [3.23, 0.92, 22.76], [0.64, 4.6, 22.76], [5.16, 3.64, 24.26], [2.57, 1.88, 24.27], [3.24, 3.67, 24.29], [0.65, 1.85, 24.29], [2.0, 5.49, 39.23], [4.59, 5.5, 39.22], [0.7, 4.11, 36.93], [0.7, 1.35, 36.4], [4.59, 5.49, 34.58], [2.0, 5.49, 33.83], [3.29, 4.11, 31.65], [0.7, 4.11, 31.65], [4.59, 5.48, 29.48], [2.0, 5.5, 28.74], [0.61, 4.15, 26.85], [3.2, 4.12, 26.42], [4.59, 2.73, 39.23], [2.0, 2.74, 39.22], [3.29, 1.35, 36.93], [3.29, 4.11, 36.4], [2.0, 2.74, 34.58], [4.59, 2.74, 33.83], [0.7, 1.36, 31.65], [3.3, 1.35, 31.65], [1.99, 2.73, 29.48], [4.58, 2.73, 28.71], [3.19, 1.36, 26.85], [0.6, 1.36, 26.4]], "relaxed_positions_A": [[5.06, 0.73, 7.08], [2.46, 4.78, 7.08], [3.25, 0.93, 6.85], [0.66, 4.57, 6.85], [5.18, 3.65, 8.4], [2.59, 1.86, 8.4], [3.23, 3.68, 8.44], [0.64, 1.84, 8.44], [5.18, 0.91, 10.06], [2.59, 4.6, 10.06], [3.22, 0.93, 10.03], [0.63, 4.58, 10.03], [5.18, 3.67, 11.63], [2.59, 1.84, 11.63], [3.23, 3.67, 11.63], [0.64, 1.84, 11.63], [5.18, 0.92, 13.22], [2.59, 4.59, 13.22], [3.23, 0.92, 13.22], [0.64, 4.59, 13.22], [5.18, 3.67, 14.81], [2.59, 1.84, 14.81], [3.23, 3.67, 14.81], [0.64, 1.84, 14.81], [5.18, 0.92, 16.4], [2.59, 4.59, 16.4], [3.23, 0.92, 16.4], [0.64, 4.59, 16.4], [5.18, 3.67, 17.99], [2.59, 1.84, 17.99], [3.23, 3.67, 17.99], [0.64, 1.84, 17.99], [5.18, 0.91, 19.57], [2.59, 4.59, 19.58], [3.23, 0.91, 19.58], [0.64, 4.59, 19.58], [5.18, 3.66, 21.16], [2.58, 1.83, 21.16], [3.23, 3.66, 21.16], [0.64, 1.83, 21.16], [5.18, 0.9, 22.75], [2.58, 4.57, 22.76], [3.24, 0.88, 22.74], [0.64, 4.59, 22.75], [5.17, 3.66, 24.31], [2.59, 1.8, 24.31], [3.23, 3.63, 24.29], [0.65, 1.84, 24.28], [2.07, 5.63, 39.31], [4.66, 5.64, 39.3], [0.77, 4.25, 37.01], [0.77, 1.5, 36.48], [4.65, 5.63, 34.66], [2.06, 5.63, 33.91], [3.36, 4.26, 31.73], [0.77, 4.25, 31.73], [4.65, 5.61, 29.56], [2.06, 5.62, 28.81], [0.64, 4.23, 26.81], [3.24, 4.18, 26.4], [4.66, 2.87, 39.31], [2.07, 2.88, 39.3], [3.36, 1.49, 37.01], [3.36, 4.25, 36.48], [2.06, 2.88, 34.66], [4.65, 2.88, 33.91], [0.77, 1.5, 31.73], [3.36, 1.5, 31.73], [2.06, 2.86, 29.55], [4.65, 2.87, 28.77], [3.24, 1.4, 26.87], [0.65, 1.44, 26.41]], "largest_force_eV_per_A": 0.036}, "run_times": ["structure search with the learned potential PET-MAD and D3 (72 atoms): 183 s on 16 vCPUs (AMD EPYC).", "r²SCAN+rVV10 potentials and edges of a bulk crystal in our DFT code (4 atoms): 6 s on 16 vCPUs (Intel Xeon).", "HSE06 band edges of a bulk crystal in our DFT code (4 atoms): 9 s on 16 vCPUs (Intel Xeon).", "r²SCAN+rVV10 relaxation of a slab in our DFT code, 7 runs (24 to 72 atoms): 64 to 763 s each on 16 vCPUs (Intel Xeon).", "r²SCAN+rVV10 single point of a slab in our DFT code, 7 runs (24 to 72 atoms): 30 to 248 s each on 16 vCPUs (Intel Xeon)."]}